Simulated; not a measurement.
{"formula": "V9Mn2", "space_group": "C2/m", "property": "Bader charges", "method": {"name": "r²SCAN, with Bader's analysis of the density", "program": "our DFT code", "known_error": "In our tests on over 100 crystals, our DFT code's and VASP's mean charges of an element differed by 0.01 e in the median, and by about 0.3 e at most, in perchlorates, where our DFT code's match a calculation with all the electrons."}, "notes": ["Sites are numbered by element in the order of the structure's list, and are given only where an element's atoms differ by 0.05 e or more.", "A Bader charge is not an oxidation state: in a salt it's usually smaller, and in an alloy it also counts how the atoms share the space.", "Our own script averages the atoms' charges, and gives any maximum of the density on a bond between two like atoms of a non-metal or metalloid to those atoms.", "Electrons between the atoms, as in an electride, count as an atom's unless the density has a maximum there."], "structure": {"cell": {"a": 12.067, "b": 4.097, "c": 6.44, "beta": 119.42}, "sites": [["V", "2a", 0, 0, 0], ["V", "4i", 0.0964, 0, 0.4574], ["V", "4i", 0.1817, 0, 0.9186], ["V", "4i", 0.3592, 0, 0.8049], ["V", "4i", 0.4495, 0, 0.2742], ["Mn", "4i", 0.2739, 0, 0.3657]], "relaxed_in": "r²SCAN", "starting_structure": "a guess, made by putting other elements into another crystal's structure, and relaxing or resizing it with learned potentials"}, "values": {"mean_charges_e": {"V": 0.23, "Mn": -1.03}, "charges_of_unlike_sites_e": {"V1": 0.05, "V2": 0.33, "V3": 0.18, "V4": 0.33, "V5": 0.16}, "mean_basin_volumes_Å3": {"V": 12.1, "Mn": 14.8}}, "ground_state": {"method": "r²SCAN", "program": "our DFT code", "energy_above_hull_meV_per_atom": 16, "magnetic_order": "none"}, "run_times": {"this_property": ["Our DFT code, r²SCAN single point with Bader charges (11 atoms, 648 k-points): 30 s on 16 vCPUs (AMD EPYC)."]}}